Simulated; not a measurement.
{"formula": "Fr2TlPdF6", "space_group": "Fm-3m", "property": "a calculation that gave no result", "of": {"calculation": "magnetocrystalline anisotropy", "settings": {"functional": "r2SCAN", "self-consistent": false}}, "method": {"name": "magnetocrystalline anisotropy, for the crystal as relaxed in r²SCAN", "program": "dft"}, "notes": ["The remaining notes are on the crystal's structure and ground state.", "Nearly all the compounds of Fr from which the hull is built are copies of like elements' compounds, so a missing competing phase is likelier than usual.", "r²SCAN can choose the wrong magnetic order, or give one to a crystal that really has none."], "caution": "The crystal's structure or ground state is in some doubt; see the notes after the results.", "structure": {"cell": {"a": 9.345}, "sites": [["Fr", "8c", 0.25, 0.25, 0.25], ["Tl", "4a", 0, 0, 0], ["Pd", "4b", 0.5, 0.5, 0.5], ["F", "24e", 0.2804, 0, 0]], "relaxed_in": "r²SCAN", "starting_structure": "a guess, made by putting other elements into another crystal's structure, with its cell estimated from like compounds, by learned potentials and a fit to DFT's volumes"}, "ground_state": {"method": "r²SCAN", "program": "dft", "energy_above_hull_meV_per_atom": 18, "magnetic_order": "antiferromagnetic", "kind_of_order_is_decided_in_this_method": false}, "notes_on_the_results": {"notes": ["The anisotropy is not settled, since the spins' response to spin–orbit coupling could not be solved in second variation. Self-consistent runs, which don't need that response, weren't made.", "The remaining notes are on the crystal's structure and ground state.", "The magnetic order is undecided, since the lowest states are too close to rank with confidence.", "A distortion to a lower symmetry strains the crystal by up to 2.4% and shifts atoms by up to 0.09 Å, which is averaged out in the structure that is given.", "Without a U, the gap in r²SCAN of a compound with moments on an open d shell can be several times too narrow."]}, "run_times": {"this_calculation": ["r²SCAN single point with force-theorem magnetic anisotropy, stopped by an error (20 atoms, 32 k-points, spin-polarised): 48 s on 16 vCPUs (Intel Xeon).", "r²SCAN single point (20 atoms, 32 k-points, spin-polarised): 2.2 min on 4 vCPUs (Intel Xeon).", "pymatgen, Ewald sums of magnetic dipoles: 1 s on 4 vCPUs (AMD EPYC).", "Together these used 22 vCPU-minutes."]}}